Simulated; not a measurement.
{"formula": "Li4PaO5", "space_group": "I4/m", "property": "band gap", "method": {"name": "HSE06, without phonons or spin–orbit coupling", "program": "dft", "known_error": "In our tests HSE06 and r²SCAN disagreed on which magnets are half-metals, as on Co₂MnSi and Co₂FeSi, and we have no test of one spin's gap against measurement."}, "notes": ["HSE06 exaggerates a metal's splitting of the spins, and can make a half-metal of one that really has no such gap, or no moments.", "The calculation keeps the crystal's symmetry, so it could miss a gap that needs orbitals or charges to order, or atoms to pair.", "The remaining notes are on the crystal's structure and ground state.", "Few compounds of Pa have been made, so a missing competing phase is likelier than usual.", "Without a U, r²SCAN can turn an insulating oxide or halide with moments into a metal.", "r²SCAN can give a metal moments that are too large, or that the real one lacks, and can choose the wrong order."], "values": {"band_gap_eV": 0.0, "gap_of_one_spin_eV": 5.57, "sizes_of_the_largest_moments_within_atomic_spheres_μB": {"O": 0.2}}, "structure": {"cell": {"a": 6.767, "c": 4.472}, "sites": [["Li", "8h", 0.1827, 0.4182, 0], ["Pa", "2a", 0, 0, 0], ["O", "2b", 0, 0, 0.5], ["O", "8h", 0.0902, 0.7047, 0]], "relaxed_in": "r²SCAN", "starting_structure": "a guess, made by putting other elements into another crystal's structure, and relaxing or resizing it with learned potentials"}, "ground_state": {"method": "r²SCAN", "program": "dft", "energy_above_hull_meV_per_atom": 63, "band_gap_eV": 0.0, "band_gap_with_spin_orbit_eV": 0.0, "magnetic_order": "ferromagnetic"}, "notes_on_the_results": {"notes": ["It is a half-metal in HSE06: the majority spin has a gap of 5.57 eV, with the Fermi level about 0.5 eV above the gap's lower edge.", "In r²SCAN it isn't a half-metal.", "The remaining notes are on the crystal's structure and ground state.", "Spin–orbit coupling takes the ground state's largest spin moment from 0.19 to 0.13 μB."]}, "run_times": {"this_property": ["HSE06 single point with band energies (10 atoms, 192 k-points, bands at 6 k-points, spin-polarised): 3.1 min on 16 vCPUs (Intel Xeon).", "PBEsol+U single point, 2 runs (10 atoms, 45 k-points, spin-polarised): 7 to 9 s each on 4 vCPUs (Intel Xeon).", "HSE06 single point (10 atoms, 192 k-points, spin-polarised): 51 s on 16 vCPUs (Intel Xeon).", "Together these used 65 vCPU-minutes."]}}